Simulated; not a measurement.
{"formula": "Tl2EuP4O12", "space_group": "I-4", "property": "effective masses", "method": {"name": "r²SCAN without spin–orbit coupling or phonons, as the bare bands' conductivity masses, averaged over each edge's carriers at 300 K", "program": "The DFT code and BoltzTraP2 26.3.1", "known_error": "We have no test on magnets or on bands as narrow as its holes', whose masses depend strongly on the functional, and whose real carriers often hop as small polarons."}, "notes": ["A carrier's mass is the harmonic mean over directions.", "The distance to the next band is the least at one k-point, among the states within 0.1 eV of the edge.", "A density-of-states mass is that of one band with both spins which would hold as many carriers.", "The moments are held in their order, which a real crystal may have lost at 300 K. Another order, even of nearly the same energy, can halve or double a heavy mass.", "Values are capped at 50 mₑ. A heavier mass is only rough, and the interpolation's noise can make it far too light.", "r²SCAN puts europium's filled 4f states too high, so the holes here may be theirs where a real crystal's aren't.", "Coordinates of k are in the reciprocal axes of the conventional cell.", "The remaining notes are on the crystal's structure and ground state.", "r²SCAN can make the volume of a compound of divalent Eu 5% too small.", "r²SCAN puts europium's filled 4f states too high, so the real gap may be much wider than r²SCAN's.", "The ground state's two gaps alone don't show whether spin–orbit coupling has inverted the bands.", "With spin–orbit coupling a gap in r²SCAN is usually too narrow, unless the bands are inverted, so it needn't be nearer the real one than the gap without.", "r²SCAN can choose the wrong magnetic order, or give one to a crystal that really has none."], "caution": "Some of these results are doubtful; see the notes after them.", "values": {"electron_mass_mₑ": 1.6, "electron_masses_by_direction_mₑ": {"in the ab plane": 3.6, "along c": 0.77}, "electron_density_of_states_mass_mₑ": 2.0, "effective_density_of_conduction_states_at_300_K_per_cm3": 7e+19, "conduction_bottom_at": "zone-boundary point k = (0, 0, 1)", "distance_to_the_next_conduction_band_of_its_spin_eV": 0.67, "distance_to_the_conduction_bottom_of_the_other_spin_eV": 0.05, "hole_mass_mₑ": "over 50", "hole_masses_by_direction_mₑ": {"in the ab plane": "over 50", "along c": "over 50"}, "hole_density_of_states_mass_mₑ": 26, "effective_density_of_valence_states_at_300_K_per_cm3": 3.3e+21, "valence_top_at": "Γ", "distance_to_the_next_valence_band_of_its_spin_eV": 0.01, "distance_to_the_valence_top_of_the_other_spin_eV": "over 3"}, "structure": {"cell": {"a": 7.589, "c": 10.208}, "sites": [["Tl", "4e", 0, 0, 0.1676], ["Eu", "2c", 0, 0.5, 0.25], ["P", "8g", 0.1552, 0.2151, 0.531], ["O", "8g", 0.0512, 0.8101, 0.5667], ["O", "8g", 0.1214, 0.6805, 0.0464], ["O", "8g", 0.1877, 0.7493, 0.3428]], "relaxed_in": "r²SCAN", "starting_structure": "a guess, made by putting other elements into another crystal's structure, and relaxing or resizing it with learned potentials"}, "ground_state": {"method": "r²SCAN", "program": "dft", "energy_above_hull_meV_per_atom": 3, "magnetic_order": "ferromagnetic", "kind_of_order_is_decided_in_this_method": false}, "notes_on_the_results": {"notes": ["Spin–orbit coupling, which is left out, takes much of r²SCAN's gap, so the real masses may be far from these, and even several times lighter.", "Holes, whose edge lies at Γ: 490 mₑ in the ab plane and 350 along c, with a harmonic mean of 430. Their density-of-states mass, that of one band with both spins which would hold as many carriers as all their valleys do, is 25.7 mₑ. At the edge's own wavevector, the next band of its spin lies 0.05 eV lower. Among the states within 0.1 eV of the edge, that vertical distance falls to about 0.01 eV. The other spin's edge lies about 4.69 eV lower.", "The gap of these bands, 0.18 eV, is well under HSE06's, 1.98, so their edges may be other states than the real ones, or have other shapes.", "The remaining notes are on the crystal's structure and ground state.", "The magnetic order is undecided, since the lowest states are too close to rank with confidence. The spins lie 7.4 Å or more apart and hardly couple, so they would be paramagnetic at all but the lowest temperatures."]}, "run_times": {"this_property": ["r²SCAN single point with band energies, 5 runs (19 atoms, 128 k-points, spin-polarised): from 37 s (bands at 32 k-points) to 3.0 min (bands at 320 k-points) on 16 vCPUs, summing to 6.4 min.", "BoltzTraP2, band interpolation and Boltzmann transport (19 atoms, 9 bands, 430 irreducible k-points): 9 s on 4 vCPUs (AMD EPYC).", "Together these used 1.7 vCPU-hours."]}}